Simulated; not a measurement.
{"material": "Pm-3m YPt₃(111) on P-3m1 SnS₂(0001)", "family": "metals on semiconductors and insulators", "design": {"substrate": "SnS2", "film": "YPt3", "fit": 1}, "method": "One abrupt interface between two stoichiometric slabs in vacuum, at 0 K, with the film strained to the substrate. Indices are on the axes of each space group's standard setting. Each crystal was relaxed beforehand in r²SCAN+rVV10 in VASP. The learned potential PET-MAD ranked its faces and endings, and with D3 chose the arrangement, and but for magnetic metals and some other magnets set the film's thinning and inner displacements and each slab's far face, which DFT holds as they are. r²SCAN+rVV10 in our DFT code (PAW, 480 eV, dipole correction) relaxed up to 6 Å on each side of the interface, and the same atoms of each slab alone, for up to three pairs of endings. The values are those of the pair with the highest work of separation less the cost of its two cuts, which is the potential's less what the bare slabs gain in DFT. Band edges are those of the unstrained bulk crystals in HSE06, plus any spin–orbit shift from r²SCAN in VASP, lined up by the atoms' potentials in each slab's middle, and followed to the interface along any field there.", "check_against_measurements": {"summary": "The barriers were compared with published measurements on 249 pairs, whatever face was measured and with a pair's two barriers related by its measured gap, and were 0.45 eV off for electrons and 0.53 for holes (root mean square), with the largest misses on wide gaps. Their differences between two substrates under one metal beat predicting none, though for electrons only narrowly without the gaps of over 5 eV, but those between two metals on one substrate didn't: they were 0.44 eV off against 0.38, though 70% of those measured at 0.2 eV or more had the right sign. The works were compared with those of 62 pairs, mostly from liquid drops on ceramics or glass and then raised by 28% (the median by which the solid metals' calculated surface energies exceed their liquids' measured surface tensions), and were 0.76 J/m² too high on average, most of all on nitrides, SiC and diamond, and their differences were worse than predicting none (1.04 against 0.54 J/m²). The dipole is unchecked. Where two metals' barriers were calculated to differ by 0.65 eV or more, the measured difference was typically a third of that, so a ranking of metals is the calculation's, and may not hold in real contacts. The 25 electron barriers that were calculated at 0.6 eV or less, with 1.5 eV or more for holes, were 0.5 eV too low on average. About a fifth of the library was added after this comparison: most of its magnets, ordered alloys and semimetals, every crystal of over 24 atoms, and those with Pr, Nd or a noble gas. Eleven electron barriers with those metals, seven of them Cr's, were then 0.77 eV off, or 0.43 without Cr on BN, which was 2.2 eV too low. Three more were stopped unfinished.", "properties": {"electron barrier": {"bar": "missed, with an error in a change of substrate of 0.63 eV, against a bar of 0.40 and 1.31 for predicting no change", "least_change_taken_as_resolved": "0.65 eV"}, "hole barrier": {"bar": "missed, with an error in a change of substrate of 0.80 eV, against a bar of 0.40 and 1.71 for predicting no change", "least_change_taken_as_resolved": "0.8 eV"}}, "failed": {"a barrier's change between two metals on one substrate": "an error of 0.44 eV, against a bar of 0.40 and 0.38 for predicting no change", "work of separation": "an error in a change of 1.04 J/m², against a bar of 0.45 and 0.54 for predicting no change"}}, "known_limit": "Against measurements of liquid metals on crystals with a gap, this method's works of separation did worse than predicting no change. They are those of ideal, clean faces, and can be many times the measured ones, above all on diamond, SiC and nitrides.", "warnings": ["Nothing tests how far the two crystals would react in time, or whether this interface could be grown. Other faces, endings or oxygen contents can give very different values."], "substrate": {"formula": "SnS2", "space_group": "P-3m1", "lattice_lengths_A": [3.664, 3.664, 5.928], "face": "(0001)", "cells_in_the_ending": 1, "outer_planes_before_relaxing": "S, Sn at 1.5 Å, S at 2.9 Å", "on_the_relaxed_bare_face": "each element's outermost atom lies at a depth of 0.0 Å for S and 1.5 Å for Sn", "hse06_gap_eV": 2.28, "r2scan_rvv10_gap_without_spin_orbit_coupling_eV": 1.69, "spin_orbit_coupling_included": true, "bare_ionisation_energy_eV": 7.31, "bare_electron_affinity_eV": 5.03}, "film": {"formula": "YPt3", "space_group": "Pm-3m", "lattice_lengths_A": [4.088, 4.088, 4.088], "face": "(111)", "cells_in_the_ending": 1, "outer_planes_before_relaxing": "YPt₃, YPt₃ at 2.4 Å", "on_the_relaxed_bare_face": "each element's outermost atom lies at a depth of 0.0 Å for Y and 0.3 Å for Pt", "note": "The lattice lengths are the unstrained crystal's, and the bare levels the strained film's.", "bare_work_function_eV": 4.23}, "fit": "3 cells of YPt₃(111) on 7 of SnS₂(0001), with [11-2] along [5-4-10], in 81.4 Å² and 144 atoms; the film is strained by −3.2% and −3.2% in the plane and +2.6% along its normal", "values": {"electron_barrier_eV": 0.3, "hole_barrier_eV": 1.98, "work_of_separation_J_per_m2": 1.39, "shortest_distance_across_A": 2.33, "interface_dipole_eV": -1.1}, "standard_errors": {}, "definitions": {"electron_barrier_eV": "The substrate's conduction edge less the Fermi level.", "hole_barrier_eV": "The Fermi level less the substrate's valence edge.", "work_of_separation_J_per_m2": "The energy to part the interface into two relaxed slabs, with the film still strained.", "shortest_distance_across_A": "The shortest distance between an atom of the substrate and one of the film.", "interface_dipole_eV": "How far joining raises the film's levels against the substrate's, from where a common vacuum level puts them."}, "search": ["the learned potential PET-MAD, with D3's dispersion, relaxed 32 placings, and has a work of separation of 1.38 J/m² for this one", "SnS₂ ends, before relaxing and in one cell of its face, in S, Sn at 1.5 Å, S at 2.9 Å", "YPt₃ ends, before relaxing and in one cell of its face, in YPt₃, YPt₃ at 2.4 Å"], "other_endings": [], "bonding": "shortest distance across 2.33 Å (Pt–S, the film's atom first); contacts within 1.17 times their covalent radii and 0.7 Å of both atoms' shortest: Pt–S 11.1 per nm² at 2.33–2.78 Å, Y–S 8.6 per nm² at 2.59–2.97 Å", "structure": {"cell_A": [[-1.832, 9.519, 0.0], [-7.328, -6.346, 0.0], [0.0, 0.0, 48.0]], "symbols": "S Sn S S Sn S S Sn S S Sn S S Sn S S Sn S S Sn S S Sn S S Sn S S Sn S S Sn S S Sn S S Sn S S Sn S S Sn S S Sn S S Sn S S Sn S S Sn S S Sn S S Sn S S Sn S S Sn S S Sn S S Sn S S Sn S S Sn S S Sn S Y Pt Pt Pt Y Pt Pt Pt Y Pt Pt Pt Y Pt Pt Pt Y Pt Pt Pt Y Pt Pt Pt Y Pt Pt Pt Y Pt Pt Pt Y Pt Pt Pt Y Pt Pt Pt Y Pt Pt Pt Y Pt Pt Pt Y Pt Pt Pt Y Pt Pt Pt Y Pt Pt Pt", "substrate_atoms": 84, "positions_from_the_learned_potential_A": [[-3.66, -2.11, 7.46], [-5.49, -3.17, 8.92], [-5.5, -1.05, 10.38], [-3.66, -2.12, 13.38], [-5.5, -3.17, 14.84], [-5.5, -1.06, 16.31], [-3.66, -2.12, 19.31], [-5.5, -3.17, 20.77], [-5.5, -1.06, 22.24], [-3.63, -2.14, 25.15], [-5.51, -3.21, 26.51], [-5.5, -1.06, 27.89], [-5.49, 1.06, 7.46], [-7.33, 0.0, 8.92], [-7.33, 2.12, 10.38], [-5.5, 1.06, 13.38], [-7.33, 0.0, 14.84], [-7.33, 2.12, 16.31], [-5.5, 1.06, 19.31], [-7.33, 0.0, 20.77], [-7.33, 2.12, 22.24], [-5.5, 1.1, 25.15], [-7.36, 0.01, 26.52], [-7.22, 1.86, 28.4], [-1.83, 1.06, 7.46], [-3.66, 0.0, 8.92], [-3.66, 2.12, 10.38], [-1.83, 1.06, 13.38], [-3.66, 0.0, 14.84], [-3.66, 2.12, 16.31], [-1.83, 1.06, 19.31], [-3.66, 0.0, 20.77], [-3.66, 2.12, 22.24], [-1.86, 1.12, 25.11], [-3.64, 0.01, 26.51], [-3.7, 2.1, 28.33], [-3.66, 4.23, 7.46], [-5.49, 3.18, 8.92], [-5.5, 5.29, 10.38], [-3.66, 4.23, 13.38], [-5.5, 3.17, 14.84], [-5.5, 5.29, 16.31], [-3.66, 4.23, 19.31], [-5.5, 3.17, 20.77], [-5.5, 5.29, 22.24], [-3.67, 4.23, 25.24], [-5.49, 3.16, 26.69], [-5.49, 5.34, 28.33], [-7.33, 4.23, 7.46], [-7.33, -6.34, 8.92], [-7.33, -4.23, 10.38], [-7.33, 4.23, 13.38], [0.0, 0.0, 14.84], [-7.33, -4.23, 16.31], [-7.33, 4.23, 19.31], [0.0, 0.0, 20.77], [-7.33, -4.23, 22.24], [-7.26, 4.22, 25.11], [-1.83, 9.51, 26.48], [-7.17, -4.02, 28.38], [-7.33, -2.11, 7.46], [-1.83, 3.18, 8.92], [-1.83, 5.29, 10.38], [-7.33, -2.12, 13.38], [-1.83, 3.17, 14.84], [-1.83, 5.29, 16.31], [-7.33, -2.12, 19.31], [-1.83, 3.17, 20.77], [-1.83, 5.29, 22.24], [-7.37, -2.14, 25.15], [-1.84, 3.18, 26.69], [-1.81, 5.25, 28.33], [-1.83, 7.41, 7.46], [-3.66, 6.35, 8.92], [-1.83, -1.05, 10.38], [-1.83, 7.4, 13.38], [-3.66, 6.35, 14.84], [-1.83, -1.06, 16.31], [-1.83, 7.4, 19.31], [-3.66, 6.35, 20.77], [-1.83, -1.06, 22.24], [-1.88, 7.33, 25.11], [-3.68, 6.34, 26.68], [-2.12, -1.03, 28.39], [-2.47, -2.13, 40.54], [-6.14, -5.31, 40.15], [-5.21, 4.74, 40.15], [-5.22, -2.65, 40.15], [-5.52, -1.08, 37.77], [-3.68, -3.18, 37.81], [-6.46, -3.72, 37.81], [-2.77, -0.57, 37.81], [-4.91, -4.25, 35.39], [-1.25, -1.08, 35.39], [-4.0, -1.61, 35.39], [-4.0, 5.8, 35.39], [-4.31, 7.37, 33.03], [-6.17, -5.32, 32.96], [-5.2, 4.74, 32.98], [-5.22, -2.66, 32.96], [-5.52, -1.08, 30.53], [-5.58, 6.26, 30.6], [-6.46, -3.74, 30.63], [-2.74, -0.56, 30.63], [-6.14, 2.1, 40.54], [-2.48, 5.26, 40.15], [-7.04, -0.55, 40.15], [-1.56, 7.93, 40.15], [-0.03, -0.02, 37.77], [-7.34, 1.05, 37.81], [-2.79, 6.86, 37.81], [-6.43, 3.67, 37.81], [-1.25, 6.33, 35.39], [-4.91, 3.15, 35.39], [-7.66, 2.62, 35.39], [-5.83, 0.51, 35.39], [-6.12, 2.1, 33.03], [-2.48, 5.25, 32.98], [-7.05, -0.54, 32.96], [-1.55, 7.95, 32.97], [-0.02, -0.02, 29.83], [-7.36, 1.07, 30.63], [-2.77, 6.89, 30.71], [-6.46, 3.67, 30.71], [-0.64, 3.15, 40.54], [-4.31, -0.02, 40.15], [-1.54, 0.51, 40.15], [-3.39, 2.64, 40.15], [-3.69, 4.21, 37.77], [-1.85, 2.11, 37.81], [-4.62, 1.57, 37.81], [-0.94, 4.72, 37.81], [-3.08, 1.04, 35.39], [-6.75, -2.14, 35.39], [-2.16, 3.68, 35.39], [-0.33, 1.56, 35.39], [-0.65, 3.16, 33.03], [-4.3, -0.03, 32.96], [-1.53, 0.49, 32.97], [-3.39, 2.64, 32.98], [-3.69, 4.21, 30.22], [-1.83, 2.07, 30.71], [-4.52, 1.55, 30.61], [-0.98, 4.83, 30.6]], "relaxed_positions_A": [[-3.66, -2.11, 7.46], [-5.49, -3.17, 8.92], [-5.5, -1.05, 10.38], [-3.66, -2.12, 13.38], [-5.5, -3.17, 14.84], [-5.5, -1.06, 16.31], [-3.66, -2.12, 19.31], [-5.5, -3.17, 20.77], [-5.5, -1.06, 22.24], [-3.67, -2.15, 25.25], [-5.56, -3.22, 26.63], [-5.52, -1.05, 27.97], [-5.49, 1.06, 7.46], [-7.33, 0.0, 8.92], [-7.33, 2.12, 10.38], [-5.5, 1.06, 13.38], [-7.33, 0.0, 14.84], [-7.33, 2.12, 16.31], [-5.5, 1.06, 19.31], [-7.33, 0.0, 20.77], [-7.33, 2.12, 22.24], [-5.51, 1.11, 25.23], [-7.39, 0.07, 26.63], [-7.19, 2.05, 28.54], [-1.83, 1.06, 7.46], [-3.66, 0.0, 8.92], [-3.66, 2.12, 10.38], [-1.83, 1.06, 13.38], [-3.66, 0.0, 14.84], [-3.66, 2.12, 16.31], [-1.83, 1.06, 19.31], [-3.66, 0.0, 20.77], [-3.66, 2.12, 22.24], [-1.85, 1.14, 25.19], [-3.64, 0.02, 26.61], [-3.69, 2.1, 28.39], [-3.66, 4.23, 7.46], [-5.49, 3.18, 8.92], [-5.5, 5.29, 10.38], [-3.66, 4.23, 13.38], [-5.5, 3.17, 14.84], [-5.5, 5.29, 16.31], [-3.66, 4.23, 19.31], [-5.5, 3.17, 20.77], [-5.5, 5.29, 22.24], [-3.69, 4.25, 25.33], [-5.51, 3.17, 26.75], [-5.55, 5.31, 28.38], [-7.33, 4.23, 7.46], [-7.33, -6.34, 8.92], [-7.33, -4.23, 10.38], [-7.33, 4.23, 13.38], [0.0, 0.0, 14.84], [-7.33, -4.23, 16.31], [-7.33, 4.23, 19.31], [0.0, 0.0, 20.77], [-7.33, -4.23, 22.24], [-7.3, 4.19, 25.17], [-1.86, 9.54, 26.61], [-7.39, -4.07, 28.56], [-7.33, -2.11, 7.46], [-1.83, 3.18, 8.92], [-1.83, 5.29, 10.38], [-7.33, -2.12, 13.38], [-1.83, 3.17, 14.84], [-1.83, 5.29, 16.31], [-7.33, -2.12, 19.31], [-1.83, 3.17, 20.77], [-1.83, 5.29, 22.24], [-7.41, -2.1, 25.25], [-1.86, 3.22, 26.77], [-1.88, 5.36, 28.42], [-1.83, 7.41, 7.46], [-3.66, 6.35, 8.92], [-1.83, -1.05, 10.38], [-1.83, 7.4, 13.38], [-3.66, 6.35, 14.84], [-1.83, -1.06, 16.31], [-1.83, 7.4, 19.31], [-3.66, 6.35, 20.77], [-1.83, -1.06, 22.24], [-1.94, 7.39, 25.21], [-3.73, 6.35, 26.78], [-2.01, -1.1, 28.47], [-2.45, -2.16, 40.54], [-6.12, -5.34, 40.15], [-5.19, 4.71, 40.14], [-5.2, -2.67, 40.14], [-5.5, -1.1, 37.76], [-3.66, -3.2, 37.8], [-6.43, -3.74, 37.8], [-2.75, -0.59, 37.8], [-4.89, -4.27, 35.38], [-1.23, -1.1, 35.38], [-3.97, -1.63, 35.38], [-3.97, 5.77, 35.38], [-4.27, 7.35, 33.0], [-6.12, -5.35, 32.95], [-5.18, 4.7, 32.97], [-5.2, -2.69, 32.97], [-5.49, -1.11, 30.56], [-5.55, 6.24, 30.62], [-6.4, -3.73, 30.64], [-2.75, -0.59, 30.63], [-6.11, 2.07, 40.54], [-2.45, 5.24, 40.15], [-7.02, -0.57, 40.14], [-1.54, 7.9, 40.14], [-0.0, -0.04, 37.76], [-7.32, 1.03, 37.8], [-2.77, 6.84, 37.8], [-6.41, 3.64, 37.8], [-1.23, 6.3, 35.38], [-4.89, 3.13, 35.38], [-7.64, 2.6, 35.38], [-5.81, 0.48, 35.38], [-6.1, 2.08, 33.0], [-2.46, 5.24, 32.98], [-7.02, -0.57, 32.96], [-1.53, 7.91, 32.94], [-0.0, -0.05, 30.23], [-7.31, 1.0, 30.64], [-2.73, 6.83, 30.62], [-6.42, 3.64, 30.62], [-0.62, 3.13, 40.54], [-4.29, -0.05, 40.15], [-1.52, 0.48, 40.14], [-3.37, 2.61, 40.14], [-3.67, 4.19, 37.76], [-1.82, 2.09, 37.8], [-4.6, 1.55, 37.8], [-0.92, 4.7, 37.8], [-3.06, 1.01, 35.38], [-6.72, -2.16, 35.38], [-2.14, 3.66, 35.38], [-0.31, 1.54, 35.38], [-0.62, 3.13, 33.0], [-4.27, -0.05, 32.95], [-1.51, 0.48, 32.94], [-3.35, 2.61, 32.96], [-3.66, 4.19, 30.38], [-1.81, 2.07, 30.6], [-4.49, 1.51, 30.61], [-0.92, 4.78, 30.61]], "largest_force_eV_per_A": 0.032}, "run_times": ["structure search with the learned potential PET-MAD and D3 (144 atoms): 331 s on 16 vCPUs (Intel Xeon).", "r²SCAN+rVV10 potentials and edges of a bulk crystal in our DFT code (3 atoms): 4 s on 16 vCPUs (AMD EPYC).", "HSE06 band edges of a bulk crystal in our DFT code (3 atoms): 7 s on 16 vCPUs (Intel Xeon).", "r²SCAN+rVV10 relaxation of a slab in our DFT code, 3 runs (60 to 144 atoms): 20 to 419 s each on 16 vCPUs (AMD EPYC, Intel Xeon).", "r²SCAN+rVV10 single point of a slab in our DFT code, 3 runs (60 to 144 atoms): 55 to 439 s each on 16 vCPUs (Intel Xeon)."]}